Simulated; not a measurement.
{"formula": "Cu2CrTe4", "space_group": "I-42m", "property": "orbital make-up of the electronic states", "method": {"name": "r²SCAN+rVV10, with Löwdin's projections of the states", "program": "our DFT code", "known_error": "In our tests on 61 crystals, our DFT code and VASP agreed within 0.05 eV on a centre and 1 point on a share nine times in ten, but another choice of orbitals often changes a share by 10 to 60% of itself, and typically moves a centre by 0.1 eV, or by 0.3 for an early metal's d and 0.7 for a metal's p."}, "notes": ["Our DFT code projects the states on free atoms' orbitals, made orthogonal by Löwdin's method, and our own script averages over energy, so counts and shares are approximate.", "A shell's centre is the mean energy of the middle 80% of its filled states, over all its element's atoms, and its marks are the means around their 10% and 90% points. Its count includes its share of the bonds, so a formally empty shell has one too.", "Energies are from the Fermi level, and states are counted down to −12 eV, or −17 for Cr 3d, Te 5s and Te 5p. A shell may have gaps between its marks, so its centre is a mean and needn't be a level. Weight in a distant band can pull a mark far out, and the centre too.", "Densities of states are of both spins, and are converged to about 5%, except beside narrow peaks and in dips. Those at the Fermi level are averaged over about 0.1 eV, so beside a steep edge they take in its tail.", "The rest of the states lies in shells that aren't named, such as most elements' outer s, or in no orbital, as between the atoms. Most metals' empty p shells aren't projected on, so their neighbours' counts and shares take in part of that weight.", "These states are calculated without spin–orbit coupling, which would split Te 5p.", "The remaining notes are on the crystal's structure and ground state.", "r²SCAN+rVV10 can give a metal moments that are too large, or that the real one lacks, and can choose the wrong order."], "caution": "The crystal's structure or ground state is in some doubt; see the notes after the results.", "values": {"filled_shells": {"Cu 3d": {"electrons_per_atom": 9.7, "centre_eV": -2.99, "lower_mark_eV": -3.9, "upper_mark_eV": -1.6}, "Cr 3d": {"electrons_per_atom": 5.1, "centre_eV": -2.09, "lower_mark_eV": -4.5, "upper_mark_eV": -0.6}, "Te 5s": {"electrons_per_atom": 1.9, "centre_eV": -11.14, "lower_mark_eV": -11.9, "upper_mark_eV": -7.1}, "Te 5p": {"electrons_per_atom": 4.4, "centre_eV": -2.62, "lower_mark_eV": -4.7, "upper_mark_eV": -0.5}}, "states_at_the_fermi_level_per_eV_per_atom": 0.4, "mean_states_per_eV_per_atom_in_ranges_from_the_fermi_level": {"−1.5 to 0 eV": 0.79, "−0.3 to 0 eV": 0.67, "0 to 0.3 eV": 0.36, "0 to 1.5 eV": 0.47}, "shares_at_the_fermi_level_percent": {"Te 5p": 66, "Cr 3d": 16, "Cu 3d": 14, "Te 5s": 1, "the rest": 4}, "states_at_the_fermi_level_per_eV_per_atom_of_its_element": {"Cu 3d": 0.19, "Cr 3d": 0.43, "Te 5s": 0.004, "Te 5p": 0.46}}, "structure": {"cell": {"a": 5.635, "c": 11.615}, "sites": [["Cu", "4c", 0, 0.5, 0], ["Cr", "2a", 0, 0, 0], ["Te", "8i", 0.2507, 0.2507, 0.1353]], "relaxed_in": "r²SCAN+rVV10", "starting_structure": "a guess, made by putting other elements into a structure that a learned potential had relaxed, and scaling its cell"}, "ground_state": {"method": "r²SCAN+rVV10", "program": "our DFT code", "energy_above_hull_meV_per_atom": 193, "magnetic_order": "antiferromagnetic"}, "notes_on_the_results": {"notes": ["Within 1.5 eV of the Fermi level the density of states, per eV and atom and averaged over about 0.1 eV, is highest (1.01) at the lower end of that range. Within 1.5 eV of the Fermi level it is lowest (0.12) at the upper end of that range.", "The remaining notes are on the crystal's structure and ground state.", "In its magnetic order, a distortion strains the crystal by up to 1.6% and shifts atoms by up to 0.02 Å, which is averaged out in the structure that is given."]}, "run_times": {"this_property": ["Our DFT code, r²SCAN+rVV10 single point with density of states (14 atoms, 7×7×7 k-mesh, 13×13×13 k-mesh for the density of states, spin-polarised): 6.8 min on 16 vCPUs (AMD EPYC)."]}}